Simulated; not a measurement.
{"film": "amorphous In–Ga–Zn oxide (In:Ga:Zn = 2:2:1)", "defect": "an added H₂ molecule", "series": "H₂ molecules in amorphous In–Ga–Zn oxide (In:Ga:Zn = 2:2:1), from site to site", "method": "Plane-wave PAW DFT in our DFT code, at the one k-point (¼, ¼, ¼) and at the film's own fixed lattice. r²SCAN found the structures, with the middle of a smooth cutoff at 330 eV in the searches and then at 540 eV. HSE06, DD-PBE0 and HISS are single points at those structures, at 510 eV. DD-PBE0 has 1/ε∞ = 0.278 of exact exchange, by the film's calculated ε∞, and HISS is a double range-separated hybrid. An even number of electrons was relaxed without spin, and then tested for a lower magnetic state in r²SCAN, but in the hybrids only at saddles with a narrow gap. \"HSE06, relaxed\" is no single point, but has each structure converged again in HSE06. At each charge DFT relaxed starting structures about the site, and for a full shell that stayed there a learned potential proposed more. The lowest form at the site was taken, which needn't be the lowest in the cell. Where hops were searched, it then settled, step by step, into any lower minimum that it reaches with its electrons kept, either over less than 0.2 eV or, if that minimum is no hop away, by a way no higher than its lowest hop. Values are for the settled form unless they say otherwise. Only intact H₂ was searched, and a split pair may lie lower. Its turning is treated as a harmonic vibration, which is crude in a wide void. A hop moves an O or H by over 1.5 Å to another site, or changes what an H is bonded to. It keeps any trapped electrons at every minimum and saddle on its way, and in r²SCAN has a barrier back of at least 0.15 eV. Its barrier is r²SCAN's highest saddle over the start, with no zero-point energy or correction for images. Where it has several, those within 0.1 eV of that one were tested too, and some lower ones, as where its prefactor is large. Its rate adds the waiting time over any of them that lengthens the wait by a quarter or more in some method. An untested one may still be the slowest. A rate is along that one way, and counts no time in any minimum but the start. A hop's end may fall further. A single hop may be undone, so these aren't the activation energies of diffusion. Climbing-image nudged elastic bands (NEBs) ran towards the likeliest neighbouring minima. A saddle was sought at each hump, and any that converged was relaxed down both sides, until saddles, or NEBs with no hump, joined the two ends, or a few rounds had run. The lowest hops found are given, with each sort of end in turn. Rates are from harmonic transition-state theory with quantum modes and no thermal expansion, times Skodje and Truhlar's tunnelling factor for a parabolic barrier. A prefactor is one saddle's rate divided by exp(−barrier/kT), so it includes the zero-point energy, which the barrier leaves out. Every method's rate has r²SCAN's prefactor, in which any other mode within 15 cm⁻¹ of zero counts as 15. The modes are the whole cell's, at the lower cutoff. Structures and charges are r²SCAN's. In, Ga and Zn count as bonded to O within 2.65, 2.35 and 2.5 Å, and to H within 2.45, 2.2 and 2.25. A bond to O is broken or made if it passes that by 0.15 Å on both sides. Coordinates are in Å from the O, the vacant site, the H or the middle of two H.", "film's_making": "The film is modelled by 8 cubic, periodic and stoichiometric cells of 168 atoms, with no surface and no hydrogen of their own. A learned potential cooled each from a melt, at 10 K/ps from 1,900 to 700 K, at no pressure. r²SCAN relaxed the cells to zero pressure, though a cube keeps a shear stress of about 1 GPa, and aged them: it put a vacancy (neutral, and +2) or a proton at each O, or a hydride beside each metal atom, relaxed, undid that and relaxed again, and kept any form that was over 0.04 eV lower with no O–O or metal–metal bond. A wider search can still find lower ones. A sputtered or ALD film isn't made so, and its structure may differ.", "known_errors": "At 34 sites r²SCAN's search was repeated with twice the effort and another seed. Of their 50 lowest barriers, 37 stayed within 0.05 eV. The rest moved by a median of 24%, and three several-fold, mostly as the defect began in another form. At the full cutoff and with opposite finite differences, 12 hops' r²SCAN prefactors moved by 0.08 of a decade (root mean square; 20%), but the harmonic approximation itself wasn't tested. Converged again in cells eight times as large, in r²SCAN at the lower cutoff, 61 barriers moved by 0.10 eV (root mean square; 12% of their mean), and most where the defect rearranges the film widely. Nine more had saddles whose filled level lay over r²SCAN's conduction edge or within 0.3 eV of it, and at least four of those ionised. Even with their electrons kept at the defect, the nine fell by 25% on average (17% in HSE06 at those structures), and two by over 75%. At the same structures, 31 r²SCAN barriers differed in VASP by 0.05 eV (root mean square; 6%). Against the RPA at the same structures, 36 barriers of defects with H were on average 12% lower in r²SCAN, and 7 to 8% in HSE06 and DD-PBE0, while HISS's scattered by 12%. For 24 of bare vacancies, the root mean square difference was 5% in HSE06 and DD-PBE0, 10% in r²SCAN and 14% in HISS.", "lab_check": "We found no measured barrier or rate that is known to be this defect's, so these values are unchecked. Models of films' anneals and transistors' drift that were built on like calculations have missed their tests against measurements.", "cell": {"atoms": "In28 Ga28 Zn14 O98", "side_Å": 13.07, "film's_density_g/cm³": 5.88}, "site": "cell 4, site 149, an O that was chosen beside its cell's widest void", "charges": [{"charge": "0", "start": {"hydrogen_is": "H₂", "hydrogen": [{"nearest_O_Å": 2.802, "other_H_Å": 0.748, "Bader_charge_e": 0.0}, {"nearest_O_Å": 2.982, "other_H_Å": 0.748, "Bader_charge_e": 0.0}]}, "search": "33 relaxations at neighbouring places, 28 NEBs and 32 saddles", "hops": [{"hop": "from H₂ to one H on metal and a hydroxyl", "saddles_on_the_way": 2, "H_moves_Å": [1.46, 2.01], "film's_change": {"furthest_move": "In by 1.31 Å", "move_over_0.5_Å": "1 In", "bonds_broken": "1 In–O", "bonds_made": "1 Ga–O"}, "saddle": {"its_unstable_mode_moves_most": "H", "hydrogen": [{"nearest_O_Å": 2.232, "its_metals": "In at 2.00 Å (4 O)", "other_H_Å": 0.978, "Bader_charge_e": -0.4}, {"nearest_O_Å": 1.255, "next_O_Å": 2.68, "between_those_O_Å": 2.82, "nearest_O's_metals": "In at 2.09 Å (5 O), In at 2.19 Å (5 O), In at 2.20 Å (5 O)", "other_H_Å": 0.978, "Bader_charge_e": 0.4}], "atoms_within_3.5_Å_of_the_moving_H_xyz": "H 0.00 0.00 0.00; H 0.70 0.11 0.68; O -0.91 -0.04 -0.86; In 0.78 2.09 0.88; O 1.58 -0.52 -2.10; In 0.07 0.92 -2.58; O -1.25 2.06 1.37; In -2.07 -1.76 -0.61; In -2.35 1.54 -0.37; O 2.21 1.89 -0.70; O -0.84 2.52 -1.60; O -0.37 -2.83 -1.28; Ga 3.02 0.38 -1.35; Ga 0.90 -2.20 -2.53", "imaginary_wavenumber_cm⁻¹": 814}, "end": {"hydrogen_is": "one H on metal and a hydroxyl", "hydrogen": [{"nearest_O_Å": 2.523, "its_metals": "In at 1.83 Å (4 O)", "other_H_Å": 1.566, "Bader_charge_e": -0.46}, {"nearest_O_Å": 0.987, "next_O_Å": 2.64, "between_those_O_Å": 2.78, "nearest_O's_metals": "In at 2.15 Å (5 O), In at 2.25 Å (6 O), In at 2.25 Å (5 O)", "other_H_Å": 1.566, "Bader_charge_e": 0.57}]}, "end_over_the_start_eV": {"r²SCAN": 0.33, "HSE06": 0.23, "DD-PBE0": 0.22, "HISS": 0.23, "HSE06, relaxed": 0.21}, "barrier_eV": {"r²SCAN": 0.61, "HSE06": 0.59, "DD-PBE0": 0.59, "HISS": 0.65, "HSE06, relaxed": 0.59}, "barrier's_range_across_methods": {"eV": 0.06, "percent_of_their_mean": 10}, "zero-point_change_eV": 0.01, "other_saddles_that_slow_it": [{"over_r²SCAN's_highest_eV": {"r²SCAN": -0.06, "HSE06": -0.18, "DD-PBE0": -0.19, "HISS": -0.26}, "imaginary_wavenumber_cm⁻¹": 21, "zero-point_change_eV": 0.12, "prefactor_THz": {"100 °C": 0.011, "250 °C": 0.016, "400 °C": 0.017}}], "rates": {"100 °C": {"prefactor_THz": 1.0, "log10_of_the_rate_per_second": {"r²SCAN": 2.6, "HSE06": 3.9, "DD-PBE0": 3.9, "HISS": 3.2, "HSE06, relaxed": 3.9}, "range_in_decades": 1.4, "H's_rate_over_D's": 0.9}, "250 °C": {"prefactor_THz": 0.55, "log10_of_the_rate_per_second": {"r²SCAN": 4.8, "HSE06": 5.9, "DD-PBE0": 5.8, "HISS": 5.5, "HSE06, relaxed": 5.8}, "range_in_decades": 1.0, "H's_rate_over_D's": 1.1}, "400 °C": {"prefactor_THz": 0.37, "log10_of_the_rate_per_second": {"r²SCAN": 6.1, "HSE06": 6.9, "DD-PBE0": 6.9, "HISS": 6.6, "HSE06, relaxed": 6.9}, "range_in_decades": 0.8, "H's_rate_over_D's": 1.2}}, "notes": ["Its rates, and H's over D's (in r²SCAN), count the other saddle given too, while the barrier and the prefactor beside them are those of r²SCAN's highest alone. A height over it is from single points at both saddles, as the search left them, with spin tested only at a narrow gap. Relaxed HSE06 takes HSE06's."]}, {"hop": "H₂ moves to another place", "saddles_on_the_way": 1, "H_moves_Å": [4.9, 5.3], "film's_change": {"furthest_move": "O by 0.06 Å"}, "saddle": {"its_unstable_mode_moves_most": "H", "hydrogen": [{"nearest_O_Å": 2.277, "other_H_Å": 0.739, "Bader_charge_e": -0.01}, {"nearest_O_Å": 2.322, "other_H_Å": 0.739, "Bader_charge_e": 0.0}], "atoms_within_3.5_Å_of_the_moving_H_xyz": "H 0.00 0.00 0.00; H -0.02 -0.48 -0.56; O -1.83 1.33 -0.20; O 1.09 2.09 0.74; O -1.24 -1.55 1.52; O 1.82 0.29 -1.75; Ga 2.48 -0.96 -0.50; In -2.20 0.36 1.54; Ga 0.29 -2.50 1.14; O 1.34 -2.40 -0.35; Ga 1.87 1.89 -0.96; Zn -0.60 2.78 0.02; O 3.01 -0.03 0.93", "imaginary_wavenumber_cm⁻¹": 340}, "end": {"hydrogen_is": "H₂", "hydrogen": [{"nearest_O_Å": 2.582, "other_H_Å": 0.752, "Bader_charge_e": -0.03}, {"nearest_O_Å": 2.243, "other_H_Å": 0.752, "Bader_charge_e": 0.01}]}, "end_over_the_start_eV": {"r²SCAN": 0.11, "HSE06": 0.11, "DD-PBE0": 0.11, "HISS": 0.09, "HSE06, relaxed": 0.11}, "barrier_eV": {"r²SCAN": 0.69, "HSE06": 0.68, "DD-PBE0": 0.67, "HISS": 0.63, "HSE06, relaxed": 0.68}, "barrier's_range_across_methods": {"eV": 0.06, "percent_of_their_mean": 9}, "zero-point_change_eV": 0.05, "rates": {"100 °C": {"prefactor_THz": 0.48, "log10_of_the_rate_per_second": {"r²SCAN": 2.4, "HSE06": 2.5, "DD-PBE0": 2.7, "HISS": 3.2, "HSE06, relaxed": 2.5}, "range_in_decades": 0.8, "H's_rate_over_D's": 1.2}, "250 °C": {"prefactor_THz": 0.6, "log10_of_the_rate_per_second": {"r²SCAN": 5.1, "HSE06": 5.2, "DD-PBE0": 5.4, "HISS": 5.7, "HSE06, relaxed": 5.2}, "range_in_decades": 0.6, "H's_rate_over_D's": 1.3}, "400 °C": {"prefactor_THz": 0.67, "log10_of_the_rate_per_second": {"r²SCAN": 6.7, "HSE06": 6.7, "DD-PBE0": 6.8, "HISS": 7.1, "HSE06, relaxed": 6.7}, "range_in_decades": 0.4, "H's_rate_over_D's": 1.3}}}, {"hop": "from H₂ to one H on metal and a hydroxyl", "saddles_on_the_way": 2, "at_the_highest": "a rearrangement on the way", "H_moves_Å": [1.03, 1.78], "film's_change": {"furthest_move": "Ga by 0.37 Å"}, "saddle": {"its_unstable_mode_moves_most": "H", "hydrogen": [{"nearest_O_Å": 2.419, "its_metals": "Ga at 1.95 Å (4 O), In at 2.22 Å (4 O)", "other_H_Å": 1.835, "Bader_charge_e": -0.51}, {"nearest_O_Å": 0.982, "next_O_Å": 2.52, "between_those_O_Å": 2.8, "nearest_O's_metals": "In at 2.15 Å (5 O), In at 2.31 Å (5 O), In at 2.31 Å (5 O)", "other_H_Å": 1.835, "Bader_charge_e": 0.58}], "atoms_within_3.5_Å_of_the_moving_H_xyz": "H 0.00 0.00 0.00; H -1.69 -0.28 -0.66; Ga 1.17 0.32 -1.53; In -0.79 2.02 0.46; O 0.33 2.00 -1.32; O -0.14 -0.53 -2.63; O -2.50 -0.09 -1.17; O 2.67 -0.71 -1.04; O 0.32 2.08 2.17", "imaginary_wavenumber_cm⁻¹": 224}, "end": {"hydrogen_is": "one H on metal and a hydroxyl", "hydrogen": [{"nearest_O_Å": 2.616, "its_metals": "Ga at 1.64 Å (4 O)", "other_H_Å": 2.163, "Bader_charge_e": -0.47}, {"nearest_O_Å": 0.974, "next_O_Å": 2.61, "between_those_O_Å": 2.86, "nearest_O's_metals": "In at 2.15 Å (5 O), In at 2.34 Å (5 O), In at 2.34 Å (6 O)", "other_H_Å": 2.163, "Bader_charge_e": 0.59}]}, "end_over_the_start_eV": {"r²SCAN": 0.65, "HSE06": 0.61, "DD-PBE0": 0.61, "HISS": 0.68, "HSE06, relaxed": 0.61}, "barrier_eV": {"r²SCAN": 0.84, "HSE06": 0.76, "DD-PBE0": 0.77, "HISS": 0.86, "HSE06, relaxed": 0.76}, "barrier's_range_across_methods": {"eV": 0.1, "percent_of_their_mean": 13}, "zero-point_change_eV": 0.06, "rates": {"100 °C": {"prefactor_THz": 0.38, "log10_of_the_rate_per_second": {"r²SCAN": 0.3, "HSE06": 1.3, "DD-PBE0": 1.2, "HISS": 0.0, "HSE06, relaxed": 1.4}, "range_in_decades": 1.4, "H's_rate_over_D's": 1.0}, "250 °C": {"prefactor_THz": 0.43, "log10_of_the_rate_per_second": {"r²SCAN": 3.6, "HSE06": 4.3, "DD-PBE0": 4.3, "HISS": 3.4, "HSE06, relaxed": 4.3}, "range_in_decades": 1.0, "H's_rate_over_D's": 1.2}, "400 °C": {"prefactor_THz": 0.43, "log10_of_the_rate_per_second": {"r²SCAN": 5.4, "HSE06": 5.9, "DD-PBE0": 5.9, "HISS": 5.2, "HSE06, relaxed": 6.0}, "range_in_decades": 0.8, "H's_rate_over_D's": 1.2}}}]}], "note_on_the_runs": "A run of rough relaxations has up to four, with the time of all and the steps of the longest.", "run_times": ["rough r²SCAN relaxations of a search, in our DFT code, 9 runs (170 atoms): 97 to 577 s each on 8 vCPUs (AMD EPYC).", "rough r²SCAN bands, with their saddles and descents, in our DFT code, 28 runs (170 atoms): 257 to 2,210 s each on 8 vCPUs (AMD EPYC, Intel Xeon).", "r²SCAN saddle search and single point, in our DFT code, 3 runs (170 atoms): 263 to 379 s each on 8 vCPUs (AMD EPYC).", "single points in HSE06, DD-PBE0, HISS, with the search for lower states, in our DFT code, 2 runs (170 atoms): 52 to 58 s each on one H100.", "HSE06 saddle search and single point, in our DFT code, 3 runs (170 atoms): 28 to 37 s each on one H200.", "r²SCAN relaxation and single point, in our DFT code, 3 runs (170 atoms): 206 to 264 s each on 8 vCPUs (AMD EPYC).", "single points in HSE06, DD-PBE0, HISS, with the search for lower states, in our DFT code, 4 runs (170 atoms): 43 to 52 s each on one H200.", "HSE06 relaxation and single point, in our DFT code, 3 runs (170 atoms): 22 to 33 s each on one H200.", "the whole cell's rough r²SCAN force constants, by finite differences, in our DFT code, 4 runs (170 atoms): 164 to 220 s each on one H200.", "the whole cell's rough r²SCAN force constants, by finite differences, in our DFT code (170 atoms): 216 s on one H100.", "single points in r²SCAN, HSE06, DD-PBE0, HISS, with the search for lower states, in our DFT code, 2 runs (170 atoms): 46 s each on one H100."]}